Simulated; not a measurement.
{"formula": "CaIn2O4", "space_group": "Cmcm", "property": "Bader charges", "method": {"name": "r²SCAN, with Bader's analysis of the density", "program": "our DFT code", "known_error": "In our tests on over 100 crystals, our DFT code's and VASP's mean charges of an element differed by 0.01 e in the median, and by about 0.3 e at most, in perchlorates, where our DFT code's match a calculation with all the electrons."}, "notes": ["A Bader charge is not an oxidation state: in a salt it's usually smaller, and in an alloy it also counts how the atoms share the space.", "Our own script averages the atoms' charges, and gives any maximum of the density on a bond between two like atoms of a non-metal or metalloid to those atoms.", "The remaining notes are on the crystal's structure and ground state.", "The gap of an oxide of Zn, Cd, In or tetravalent Sn in r²SCAN is often half the real one."], "caution": "The crystal's structure or ground state is in some doubt; see the notes after the results.", "values": {"mean_charges_e": {"Ca": 1.59, "In": 1.91, "O": -1.35}, "mean_basin_volumes_Å3": {"Ca": 11.4, "In": 11.7, "O": 13.4}}, "structure": {"cell": {"a": 3.201, "b": 10.573, "c": 10.459}, "sites": [["Ca", "4c", 0, 0.1118, 0.25], ["In", "8f", 0, 0.3659, 0.0725], ["O", "4a", 0, 0, 0], ["O", "4c", 0, 0.4568, 0.25], ["O", "8f", 0, 0.2727, 0.6125]], "relaxed_in": "r²SCAN", "starting_structure": "a guess, made by putting other elements into another crystal's structure, and relaxing or resizing it with learned potentials"}, "ground_state": {"method": "r²SCAN", "program": "our DFT code", "energy_above_hull_meV_per_atom": 14, "magnetic_order": "none"}, "notes_on_the_results": {"notes": ["The remaining notes are on the crystal's structure and ground state.", "The crystal lies 14 meV per atom above another structure of this formula, one built by analogy with a form of SrIn₂O₄, in space group Pnma."]}, "run_times": {"this_property": ["Our DFT code, r²SCAN single point with Bader charges (14 atoms, 240 k-points): 16 s on 4 vCPUs (AMD EPYC)."]}}